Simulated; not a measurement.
{"formula": "LaAu4Zn9", "space_group": "I4/mcm", "property": "Bader charges", "method": {"name": "r²SCAN, with Bader's analysis of the density", "program": "our DFT code", "known_error": "In our tests on over 100 crystals, our DFT code's and VASP's mean charges of an element differed by 0.01 e in the median, and by about 0.3 e at most, in perchlorates, where our DFT code's match a calculation with all the electrons."}, "notes": ["Sites are numbered by element in the order of the structure's list, and are given only where an element's atoms differ by 0.05 e or more.", "A Bader charge is not an oxidation state: in a salt it's usually smaller, and in an alloy it also counts how the atoms share the space.", "Our own script averages the atoms' charges, and gives any maximum of the density on a bond between two like atoms of a non-metal or metalloid to those atoms.", "Electrons between the atoms, as in an electride, count as an atom's unless the density has a maximum there.", "The values leave out spin–orbit coupling."], "values": {"mean_charges_e": {"La": 1.69, "Au": -0.98, "Zn": 0.25}, "charges_of_unlike_sites_e": {"Zn1": 0.23, "Zn2": 0.19, "Zn3": 0.32}, "mean_basin_volumes_Å3": {"La": 23.6, "Au": 22.5, "Zn": 13.4}}, "structure": {"cell": {"a": 8.65, "c": 12.531}, "sites": [["La", "4a", 0, 0, 0.25], ["Au", "16l", 0.1785, 0.6785, 0.1239], ["Zn", "4d", 0, 0.5, 0], ["Zn", "16k", 0.0633, 0.1973, 0], ["Zn", "16l", 0.1185, 0.6185, 0.3218]], "relaxed_in": "r²SCAN", "starting_structure": "a guess, made by putting other elements into another crystal's structure, and relaxing or resizing it with learned potentials"}, "ground_state": {"method": "r²SCAN", "program": "our DFT code", "energy_above_hull_meV_per_atom": 0, "magnetic_order": "none"}, "run_times": {"this_property": ["Our DFT code, r²SCAN single point with Bader charges (28 atoms, 200 k-points): 41 s on 16 vCPUs (Intel Xeon)."]}}